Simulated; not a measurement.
{"formula": "Sr2NiH6", "space_group": "Cmce", "property": "effective masses", "method": {"name": "r²SCAN without spin–orbit coupling or phonons, as the bare bands' conductivity masses, averaged over each edge's carriers at 300 K", "program": "The DFT code and BoltzTraP2 26.3.1", "known_error": "We have no test on the edges of a gap that may lie between d levels, whose masses depend strongly on the functional."}, "notes": ["A carrier's mass is the harmonic mean over directions.", "The distance to the next band is the least at one k-point, among the states within 0.1 eV of the edge.", "Values are capped at 50 mₑ. A heavier mass is only rough, and the interpolation's noise can make it far too light.", "Coordinates of k are in the reciprocal axes of the conventional cell."], "caution": "Some of these results are doubtful; see the notes after them.", "structure": {"cell": {"a": 13.841, "b": 5.401, "c": 5.401}, "sites": [["Sr", "8d", 0.3568, 0, 0], ["Ni", "4a", 0, 0, 0], ["H", "8d", 0.1102, 0, 0], ["H", "8e", 0.25, 0.2507, 0.25], ["H", "8f", 0, 0.2065, 0.2068]], "relaxed_in": "r²SCAN", "starting_structure": "a guess, made by putting other elements into another crystal's structure, and relaxing or resizing it with learned potentials"}, "values": {"electron_mass_mₑ": 0.51, "electron_masses_by_direction_mₑ": {"along c": 0.37, "along b": 0.42, "along a": 1.4}, "electron_density_of_states_mass_mₑ": 1.7, "effective_density_of_conduction_states_at_300_K_per_cm3": 5.5e+19, "conduction_bottom_at": "near k = (1, 0, 0.45)", "distance_to_the_next_conduction_band_eV": 0.0, "hole_mass_mₑ": 0.69, "hole_masses_by_direction_mₑ": {"along c": 0.46, "along b": 0.47, "along a": "over 50"}, "hole_density_of_states_mass_mₑ": 11, "effective_density_of_valence_states_at_300_K_per_cm3": 9.4e+20, "valence_top_at": "near k = (0, 0.03, 0.41)", "distance_to_the_next_valence_band_eV": 0.0}, "ground_state": {"method": "r²SCAN", "program": "dft", "energy_above_hull_meV_per_atom": 0, "magnetic_order": "none"}, "notes_on_the_results": {"notes": ["The valence band comes within 0.02 eV of its top at a point near k = (0.99, 0.41, 0) too.", "Holes, whose edge lies at a point near k = (0, 0.03, 0.41): 0.46 mₑ along c, 0.47 along b and 56 along a, with a harmonic mean of 0.69. Their band comes within 0.02 eV of that edge at a point near k = (0.99, 0.41, 0). Their density-of-states mass, with all bands and valleys, is 11.2 mₑ. At the edge's own wavevector, the next band lies 0.31 eV lower. Among the states within 0.1 eV of the edge, that vertical distance falls to zero.", "The gap of these bands, 1.00 eV, is well under HSE06's with spin–orbit coupling, 2.29, but HSE06 can overstate the gaps of such compounds, so either may be the nearer.", "The remaining notes are on the crystal's structure and ground state.", "At its size, the gap in r²SCAN is typically 20 to 40% too narrow, by our tests, and can be under half the real one."]}, "run_times": {"this_property": ["r²SCAN single point with band energies, 6 runs (18 atoms, 75 k-points): from 8 s (bands at 272 k-points) to 11 s (bands at 259 k-points) on 16 vCPUs (AMD EPYC), summing to 54 s.", "r²SCAN single point with band energies (18 atoms, 75 k-points, bands at 1 k-point): 7 s on 4 vCPUs (AMD EPYC).", "BoltzTraP2, band interpolation and Boltzmann transport (18 atoms, 4 bands, 815 irreducible k-points): 26 s on 4 vCPUs (Intel Xeon).", "Together these used 17 vCPU-minutes."]}}